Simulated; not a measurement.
{"material": "P6₃/mmc WS₂(0001) on P4₂/mmc PtS(112)", "family": "junctions of semiconductors and insulators", "design": {"substrate": "PtS", "film": "WS2", "fit": 1}, "method": "One abrupt interface between two stoichiometric slabs in vacuum, at 0 K, with the film strained to the substrate. Indices are on the axes of each space group's standard setting. Each crystal was relaxed beforehand in r²SCAN+rVV10 in VASP. The learned potential PET-MAD ranked its faces and endings, and with D3 chose the arrangement, and but for magnetic metals and some other magnets set the film's thinning and inner displacements and each slab's far face, which DFT holds as they are. r²SCAN+rVV10 in our DFT code (PAW, 480 eV, dipole correction) relaxed up to 6 Å on each side of the interface, and the same atoms of each slab alone, for up to three pairs of endings. The values are those of the pair with the highest work of separation less the cost of its two cuts, which is the potential's less what the bare slabs gain in DFT. Band edges are those of the unstrained bulk crystals in HSE06, plus any spin–orbit shift from r²SCAN in VASP, lined up by the atoms' potentials in each slab's middle, and followed to the interface along any field there.", "check_against_measurements": {"summary": "The valence offsets were compared with published measurements on 103 pairs, whatever face was measured, and the conduction offsets on 40, many of them derived from measured gaps. They were 0.91 and 0.93 eV off (root mean square). Half of the valence offsets were within 0.38 eV, but 19 missed by over 1 eV, and the worst by 3.9 eV. Sorted afterwards, those with a face that is said to be made neutral by a partly filled plane, or with a warning of a field, did no better than predicting no change, and those with a gap of over 6 eV were about 1.2 eV off. The work and the dipole are unchecked. About a fifth of the library was added after this comparison: most of its magnets, ordered alloys and semimetals, every crystal of over 24 atoms, and those with Pr, Nd or a noble gas.", "properties": {"valence offset": {"bar": "missed, with a mean error in a change of 0.92 eV, against a bar of 0.35 and 1.76 for predicting no change", "least_change_taken_as_resolved": "0.95 eV"}, "conduction offset": {"bar": "missed, with a mean error in a change of 0.70 eV, against a bar of 0.35 and 1.42 for predicting no change", "least_change_taken_as_resolved": "0.95 eV"}}}, "warnings": ["Nothing tests how far the two crystals would react in time, or whether this interface could be grown. Other faces, endings or oxygen contents can give very different values."], "substrate": {"formula": "PtS", "space_group": "P4_2/mmc", "lattice_lengths_A": [3.476, 3.476, 6.121], "face": "(112)", "cells_in_the_ending": 1, "outer_planes_before_relaxing": "Pt₂S₂, Pt₂S₂ at 1.9 Å", "on_the_relaxed_bare_face": "each element's outermost atom lies at a depth of 0.0 Å for S and 0.3 Å for Pt", "hse06_gap_eV": 1.57, "r2scan_rvv10_gap_without_spin_orbit_coupling_eV": 0.8, "spin_orbit_coupling_included": true, "bare_ionisation_energy_eV": 6.02, "bare_electron_affinity_eV": 4.46}, "film": {"formula": "WS2", "space_group": "P6_3/mmc", "lattice_lengths_A": [3.167, 3.167, 12.419], "face": "(0001)", "cells_in_the_ending": 1, "outer_planes_before_relaxing": "S, W at 1.6 Å", "on_the_relaxed_bare_face": "each element's outermost atom lies at a depth of 0.0 Å for S and 1.6 Å for W", "note": "The lattice lengths are the unstrained crystal's, and the bare levels the strained film's.", "hse06_gap_eV": 1.5, "r2scan_rvv10_gap_without_spin_orbit_coupling_eV": 1.11, "spin_orbit_coupling_included": true, "bare_ionisation_energy_eV": 5.4, "bare_electron_affinity_eV": 3.9}, "fit": "9 cells of WS₂(0001) on 2 of PtS(112), with [2-1-10] along [20-1], in 77.2 Å² and 204 atoms; the film is strained by +3.5% and −4.6% in the plane and +1.1% along its normal", "values": {"valence_offset_eV": 0.42, "conduction_offset_eV": 0.35, "work_of_separation_J_per_m2": 0.38, "shortest_distance_across_A": 3.09, "interface_dipole_eV": -0.2, "alignment": "staggered (type II), with the lower conduction edge in PtS and the higher valence edge in WS₂"}, "standard_errors": {}, "definitions": {"valence_offset_eV": "The film's valence edge less the substrate's.", "conduction_offset_eV": "The film's conduction edge less the substrate's.", "work_of_separation_J_per_m2": "The energy to part the interface into two relaxed slabs, with the film still strained.", "shortest_distance_across_A": "The shortest distance between an atom of the substrate and one of the film.", "interface_dipole_eV": "How far joining raises the film's levels against the substrate's, from where a common vacuum level puts them."}, "search": ["the learned potential PET-MAD, with D3's dispersion, relaxed 32 placings, and has a work of separation of 0.64 J/m² for this one", "PtS ends, before relaxing and in one cell of its face, in Pt₂S₂, Pt₂S₂ at 1.9 Å", "WS₂ ends, before relaxing and in one cell of its face, in S, W at 1.6 Å"], "other_endings": [], "bonding": "shortest distance across 3.09 Å (S–S, the film's atom first); contacts within 1.17 times their covalent radii and 0.7 Å of both atoms' shortest: none", "structure": {"cell_A": [[4.916, 7.851, 0.0], [-4.916, 7.851, 0.0], [0.0, 0.0, 60.48]], "symbols": "Pt Pt S S Pt Pt S S Pt Pt S S Pt Pt S S Pt Pt S S Pt Pt S S Pt Pt S S Pt Pt S S Pt Pt S S Pt Pt S S Pt Pt S S Pt Pt S S Pt Pt S S Pt Pt S S Pt Pt S S Pt Pt S S Pt Pt S S Pt Pt S S Pt Pt S S Pt Pt S S Pt Pt S S Pt Pt S S Pt Pt S S Pt Pt S S S W S S W S S W S S W S S W S S W S S W S S W S S W S S W S S W S S W S S W S S W S S W S S W S S W S S W S S W S S W S S W S S W S S W S S W S S W S S W S S W S S W S S W S S W S S W S S W S S W S S W S S W S S W S", "substrate_atoms": 96, "positions_from_the_learned_potential_A": [[1.02, 1.76, 7.89], [1.43, 5.69, 7.89], [0.08, 3.81, 7.58], [-2.56, 7.74, 7.59], [-1.17, 8.31, 9.37], [-1.29, 12.24, 9.37], [-2.43, 10.24, 9.47], [-0.04, 6.31, 9.47], [1.19, 6.75, 11.38], [1.26, 2.82, 11.38], [0.01, 0.88, 11.36], [2.45, 4.8, 11.35], [-1.23, 13.08, 13.26], [-1.23, 9.16, 13.26], [2.46, 7.2, 13.26], [-0.0, 3.27, 13.26], [1.23, 3.69, 15.17], [1.23, 7.62, 15.17], [0.0, 5.66, 15.17], [-2.46, 9.58, 15.17], [-1.23, 10.01, 17.09], [3.69, 6.08, 17.09], [2.46, 4.12, 17.09], [0.0, 0.19, 17.09], [-3.69, 8.47, 19.01], [1.23, 4.54, 19.01], [-0.0, 2.58, 19.01], [2.46, 6.5, 19.01], [3.69, 6.93, 20.92], [-1.23, 10.85, 20.92], [-2.46, 8.89, 20.92], [-0.0, 4.96, 20.92], [1.23, 5.39, 22.84], [-3.69, 9.31, 22.84], [0.0, 7.35, 22.84], [-2.46, 11.28, 22.84], [-1.26, 11.68, 24.78], [3.73, 7.78, 24.76], [2.48, 5.83, 24.72], [0.02, 1.9, 24.74], [1.36, 2.31, 26.59], [1.23, 6.28, 26.6], [0.08, 4.28, 26.59], [-2.42, 8.15, 26.71], [-1.16, 8.52, 28.61], [-1.19, 12.34, 28.71], [-2.41, 10.45, 28.53], [0.13, 6.6, 28.57], [1.02, 9.61, 7.89], [-3.49, 5.69, 7.89], [0.08, 11.66, 7.58], [2.36, 7.74, 7.59], [3.74, 8.31, 9.37], [-1.29, 4.39, 9.37], [2.49, 10.24, 9.47], [-0.04, 14.16, 9.47], [-3.72, 6.75, 11.38], [1.26, 10.67, 11.38], [0.01, 8.73, 11.36], [-2.47, 4.8, 11.35], [-1.23, 5.23, 13.26], [3.69, 9.16, 13.26], [-2.46, 7.2, 13.26], [-0.0, 11.12, 13.26], [1.23, 11.55, 15.17], [-3.69, 7.62, 15.17], [0.0, 13.51, 15.17], [2.46, 9.58, 15.17], [-1.23, 2.15, 17.09], [-1.23, 6.08, 17.09], [-2.46, 4.12, 17.09], [0.0, 8.04, 17.09], [1.23, 8.47, 19.01], [1.23, 12.39, 19.01], [-0.0, 10.43, 19.01], [-2.46, 6.5, 19.01], [-1.23, 6.93, 20.92], [-1.23, 3.0, 20.92], [2.46, 8.89, 20.92], [-0.0, 12.82, 20.92], [1.23, 13.24, 22.84], [1.23, 9.31, 22.84], [-0.0, 15.2, 22.84], [2.46, 11.28, 22.84], [-1.25, 3.84, 24.76], [-1.2, 7.74, 24.79], [-2.49, 5.81, 24.78], [0.0, 9.73, 24.76], [1.31, 10.24, 26.61], [-3.82, 6.27, 26.66], [-0.06, 12.14, 26.71], [2.48, 8.24, 26.65], [3.38, 8.57, 28.72], [-0.76, 4.43, 28.69], [2.51, 10.68, 28.52], [-0.18, 14.48, 28.56], [-0.21, 12.6, 52.9], [-0.21, 14.36, 51.33], [-0.21, 12.59, 49.76], [-0.21, 14.42, 46.71], [-0.21, 12.66, 45.14], [-0.21, 14.43, 43.58], [-0.21, 12.66, 40.44], [-0.21, 14.43, 38.87], [-0.21, 12.66, 37.3], [-0.21, 14.5, 34.34], [-0.21, 12.74, 32.73], [-0.2, 14.52, 31.26], [-3.49, 7.36, 52.9], [-3.49, 9.13, 51.33], [-3.49, 7.36, 49.76], [-3.49, 9.19, 46.71], [-3.49, 7.42, 45.14], [-3.49, 9.19, 43.58], [-3.49, 7.43, 40.44], [-3.48, 9.2, 38.87], [-3.48, 7.43, 37.3], [-3.48, 9.33, 34.24], [-3.49, 7.52, 32.75], [-3.52, 9.24, 31.11], [-1.85, 9.98, 52.9], [-1.85, 11.74, 51.33], [-1.85, 9.97, 49.76], [-1.85, 11.81, 46.71], [-1.85, 10.04, 45.14], [-1.85, 11.81, 43.58], [-1.85, 10.05, 40.44], [-1.85, 11.81, 38.87], [-1.85, 10.04, 37.3], [-1.89, 11.88, 34.21], [-1.86, 10.14, 32.59], [-1.8, 11.99, 31.07], [1.43, 9.98, 52.9], [1.43, 11.74, 51.33], [1.43, 9.97, 49.76], [1.43, 11.81, 46.71], [1.43, 10.04, 45.14], [1.43, 11.81, 43.58], [1.43, 10.05, 40.44], [1.43, 11.81, 38.87], [1.43, 10.04, 37.3], [1.42, 11.83, 34.25], [1.42, 10.1, 32.6], [1.4, 11.92, 31.12], [-1.85, 4.75, 52.9], [-1.85, 6.51, 51.33], [-1.85, 4.74, 49.76], [-1.85, 6.57, 46.71], [-1.85, 4.81, 45.14], [-1.85, 6.57, 43.58], [-1.85, 4.81, 40.44], [-1.85, 6.58, 38.87], [-1.85, 4.81, 37.3], [-1.84, 6.66, 34.28], [-1.89, 4.89, 32.7], [-1.91, 6.66, 31.14], [-0.21, 7.36, 52.9], [-0.21, 9.13, 51.33], [-0.21, 7.36, 49.76], [-0.21, 9.19, 46.71], [-0.21, 7.42, 45.14], [-0.21, 9.19, 43.58], [-0.21, 7.43, 40.44], [-0.21, 9.2, 38.87], [-0.21, 7.43, 37.3], [-0.22, 9.3, 34.17], [-0.23, 7.5, 32.65], [-0.27, 9.22, 30.99], [3.07, 7.36, 52.9], [3.07, 9.13, 51.33], [3.07, 7.36, 49.76], [3.07, 9.19, 46.71], [3.07, 7.42, 45.14], [3.07, 9.19, 43.58], [3.07, 7.43, 40.44], [3.07, 9.2, 38.87], [3.07, 7.43, 37.3], [3.05, 9.31, 34.22], [3.07, 7.49, 32.75], [3.13, 9.17, 31.09], [-0.21, 2.13, 52.9], [-0.21, 3.89, 51.33], [-0.21, 2.12, 49.76], [-0.21, 3.96, 46.71], [-0.21, 2.19, 45.14], [-0.21, 3.96, 43.58], [-0.21, 2.19, 40.44], [-0.21, 3.96, 38.87], [-0.21, 2.19, 37.3], [-0.22, 4.04, 34.21], [-0.21, 2.28, 32.64], [-0.29, 4.08, 31.08], [1.43, 4.75, 52.9], [1.43, 6.51, 51.33], [1.43, 4.74, 49.76], [1.43, 6.57, 46.71], [1.43, 4.81, 45.14], [1.43, 6.57, 43.58], [1.43, 4.81, 40.44], [1.43, 6.58, 38.87], [1.43, 4.81, 37.3], [1.39, 6.64, 34.26], [1.41, 4.91, 32.63], [1.45, 6.69, 31.14]], "relaxed_positions_A": [[1.02, 1.76, 7.89], [1.43, 5.69, 7.89], [0.08, 3.81, 7.58], [-2.56, 7.74, 7.59], [-1.17, 8.31, 9.37], [-1.29, 12.24, 9.37], [-2.43, 10.24, 9.47], [-0.04, 6.31, 9.47], [1.19, 6.75, 11.38], [1.26, 2.82, 11.38], [0.01, 0.88, 11.36], [2.45, 4.8, 11.35], [-1.23, 13.08, 13.26], [-1.23, 9.16, 13.26], [2.46, 7.2, 13.26], [0.0, 3.27, 13.26], [1.23, 3.69, 15.17], [1.23, 7.62, 15.17], [0.0, 5.66, 15.17], [-2.46, 9.58, 15.17], [-1.23, 10.01, 17.09], [3.69, 6.08, 17.09], [2.46, 4.12, 17.09], [0.0, 0.19, 17.09], [-3.69, 8.47, 19.01], [1.23, 4.54, 19.01], [0.0, 2.58, 19.01], [2.46, 6.5, 19.01], [3.69, 6.93, 20.92], [-1.23, 10.85, 20.92], [-2.46, 8.89, 20.92], [0.0, 4.96, 20.92], [1.23, 5.39, 22.84], [-3.69, 9.31, 22.84], [0.0, 7.35, 22.84], [-2.46, 11.28, 22.84], [-1.2, 11.72, 24.73], [3.65, 7.79, 24.73], [2.46, 5.81, 24.76], [-0.01, 1.88, 24.75], [1.19, 2.28, 26.73], [1.27, 6.22, 26.72], [0.03, 4.28, 26.64], [-2.45, 8.22, 26.67], [-1.11, 8.74, 28.38], [-1.34, 12.65, 28.33], [-2.43, 10.67, 28.57], [-0.07, 6.73, 28.56], [1.02, 9.61, 7.89], [-3.49, 5.69, 7.89], [0.08, 11.66, 7.58], [2.36, 7.74, 7.59], [3.74, 8.31, 9.37], [-1.29, 4.39, 9.37], [2.49, 10.24, 9.47], [-0.04, 14.16, 9.47], [-3.72, 6.75, 11.38], [1.26, 10.67, 11.38], [0.01, 8.73, 11.36], [-2.47, 4.8, 11.35], [-1.23, 5.23, 13.26], [3.69, 9.16, 13.26], [-2.46, 7.2, 13.26], [0.0, 11.12, 13.26], [1.23, 11.55, 15.17], [-3.69, 7.62, 15.17], [0.0, 13.51, 15.17], [2.46, 9.58, 15.17], [-1.23, 2.15, 17.09], [-1.23, 6.08, 17.09], [-2.46, 4.12, 17.09], [0.0, 8.04, 17.09], [1.23, 8.47, 19.01], [1.23, 12.39, 19.01], [0.0, 10.43, 19.01], [-2.46, 6.5, 19.01], [-1.23, 6.93, 20.92], [-1.23, 3.0, 20.92], [2.46, 8.89, 20.92], [0.0, 12.82, 20.92], [1.23, 13.24, 22.84], [1.23, 9.31, 22.84], [0.0, 15.2, 22.84], [2.46, 11.28, 22.84], [-1.18, 3.87, 24.72], [-1.25, 7.8, 24.74], [-2.43, 5.81, 24.74], [-0.02, 9.74, 24.75], [1.17, 10.14, 26.71], [-3.62, 6.21, 26.7], [0.02, 12.15, 26.64], [2.42, 8.21, 26.64], [3.85, 8.74, 28.27], [-1.42, 4.84, 28.25], [2.51, 10.65, 28.52], [-0.03, 14.59, 28.5], [-0.19, 12.66, 53.4], [-0.19, 14.42, 51.83], [-0.19, 12.65, 50.26], [-0.2, 14.48, 47.21], [-0.2, 12.72, 45.64], [-0.2, 14.48, 44.07], [-0.19, 12.72, 40.93], [-0.19, 14.49, 39.36], [-0.19, 12.72, 37.79], [-0.21, 14.56, 34.7], [-0.21, 12.78, 33.13], [-0.23, 14.56, 31.58], [-3.47, 7.42, 53.4], [-3.47, 9.19, 51.83], [-3.47, 7.42, 50.26], [-3.47, 9.25, 47.21], [-3.48, 7.48, 45.64], [-3.47, 9.25, 44.07], [-3.47, 7.49, 40.93], [-3.47, 9.26, 39.36], [-3.47, 7.49, 37.79], [-3.48, 9.33, 34.66], [-3.49, 7.55, 33.11], [-3.51, 9.31, 31.52], [-1.83, 10.04, 53.4], [-1.83, 11.8, 51.83], [-1.83, 10.03, 50.26], [-1.84, 11.87, 47.21], [-1.84, 10.1, 45.64], [-1.84, 11.87, 44.07], [-1.83, 10.1, 40.93], [-1.83, 11.87, 39.36], [-1.83, 10.1, 37.79], [-1.86, 11.93, 34.66], [-1.86, 10.17, 33.06], [-1.84, 11.97, 31.53], [1.45, 10.04, 53.4], [1.44, 11.8, 51.83], [1.45, 10.03, 50.26], [1.44, 11.87, 47.21], [1.44, 10.1, 45.64], [1.44, 11.87, 44.07], [1.44, 10.1, 40.93], [1.45, 11.87, 39.36], [1.45, 10.1, 37.79], [1.43, 11.93, 34.67], [1.42, 10.17, 33.07], [1.41, 11.96, 31.53], [-1.83, 4.8, 53.4], [-1.83, 6.57, 51.83], [-1.83, 4.8, 50.26], [-1.84, 6.63, 47.21], [-1.84, 4.86, 45.64], [-1.84, 6.63, 44.07], [-1.83, 4.87, 40.93], [-1.83, 6.64, 39.36], [-1.83, 4.87, 37.79], [-1.84, 6.71, 34.65], [-1.85, 4.93, 33.09], [-1.87, 6.7, 31.51], [-0.19, 7.42, 53.4], [-0.19, 9.19, 51.83], [-0.19, 7.42, 50.26], [-0.2, 9.25, 47.21], [-0.2, 7.48, 45.64], [-0.2, 9.25, 44.07], [-0.19, 7.49, 40.93], [-0.19, 9.26, 39.36], [-0.19, 7.49, 37.79], [-0.22, 9.32, 34.63], [-0.22, 7.55, 33.06], [-0.22, 9.32, 31.47], [3.08, 7.42, 53.4], [3.08, 9.19, 51.83], [3.08, 7.42, 50.26], [3.08, 9.25, 47.21], [3.08, 7.48, 45.64], [3.08, 9.25, 44.07], [3.08, 7.49, 40.93], [3.08, 9.26, 39.36], [3.08, 7.49, 37.79], [3.05, 9.34, 34.67], [3.06, 7.55, 33.13], [3.08, 9.3, 31.54], [-0.19, 2.19, 53.4], [-0.19, 3.95, 51.83], [-0.19, 2.18, 50.26], [-0.2, 4.02, 47.21], [-0.2, 2.25, 45.64], [-0.2, 4.02, 44.07], [-0.19, 2.25, 40.93], [-0.19, 4.02, 39.36], [-0.19, 2.25, 37.79], [-0.22, 4.09, 34.67], [-0.21, 2.31, 33.1], [-0.21, 4.08, 31.52], [1.45, 4.8, 53.4], [1.44, 6.57, 51.83], [1.45, 4.8, 50.26], [1.44, 6.63, 47.21], [1.44, 4.86, 45.64], [1.44, 6.63, 44.07], [1.44, 4.87, 40.93], [1.45, 6.64, 39.36], [1.45, 4.87, 37.79], [1.4, 6.71, 34.67], [1.42, 4.94, 33.1], [1.45, 6.71, 31.53]], "largest_force_eV_per_A": 0.236}, "run_times": ["structure search with the learned potential PET-MAD and D3 (204 atoms): 599 s on 16 vCPUs (AMD EPYC).", "r²SCAN+rVV10 potentials and edges of a bulk crystal in our DFT code, 2 runs (4 to 6 atoms): 7 to 8 s each on 16 vCPUs (AMD EPYC, Intel Xeon).", "HSE06 band edges of a bulk crystal in our DFT code, 2 runs (4 to 6 atoms): 8 to 10 s each on 16 vCPUs (AMD EPYC, Intel Xeon).", "r²SCAN+rVV10 relaxation of a slab in our DFT code, 3 runs (96 to 204 atoms): 61 to 3,263 s each on 16 vCPUs (AMD EPYC, Intel Xeon).", "r²SCAN+rVV10 single point of a slab in our DFT code (204 atoms): 480 s on 60 vCPUs (Intel Xeon).", "r²SCAN+rVV10 single point of a slab in our DFT code, 2 runs (96 to 108 atoms): 145 to 149 s each on 16 vCPUs (Intel Xeon)."]}